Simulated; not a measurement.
{"series": "Defects on a site of Al in zinc-blende AlAs, at the charge 0", "what_changes": "the guest", "about": "These values are gathered from the members' own records, and the series may have further members that aren't given here. A pair of members is compared in the methods that have both. The methods disagree on it if two put it in opposite orders, each by more than any stated margin, and it's otherwise too close to tell if one is within that margin. Signs are counted likewise. A percentage is null where the mean size is within the margin. Agreement between methods doesn't show that they're right.", "quantities": [{"quantity": "the relaxation volume, in Å³", "methods_and_checks": ["Plane-wave PAW DFT, from supercells' stresses, with each method on its own lattice. Against measurements, and as a share of their mean size, HSE06 missed the volumes of 12 dopants in Si, Ge, GaAs and diamond by 20% on average, the pressure shifts of 16 levels in Si, Ge, GaAs and InP by 19%, and the traceless dipoles of 6 defects in Si and diamond by 26%, with every clear sign right. Most of those levels' shifts are largely the band's own. No other host was checked, and so no oxide or nitride."], "members": [{"member": "As on a site of Al", "HSE06": 8.8, "DD-r²SCAN": 8.9, "r²SCAN": 9.1}, {"member": "Co on a site of Al", "HSE06": -1.4, "DD-r²SCAN": -2.2, "r²SCAN": -4.7}, {"member": "Cr on a site of Al", "HSE06": 1.4, "DD-r²SCAN": 1.4, "r²SCAN": 0.7}, {"member": "Cu on a site of Al", "HSE06": -3.1, "DD-r²SCAN": -3.6, "r²SCAN": -4.1}, {"member": "Fe on a site of Al", "HSE06": 0.0, "DD-r²SCAN": -0.1, "r²SCAN": -0.8}, {"member": "Ge on a site of Al", "HSE06": 5.1, "DD-r²SCAN": 5.1, "r²SCAN": 5.2}, {"member": "Mn on a site of Al", "HSE06": 4.2, "DD-r²SCAN": 3.7, "r²SCAN": 1.9}, {"member": "Ni on a site of Al", "HSE06": -5.0, "DD-r²SCAN": -5.1, "r²SCAN": -5.7}, {"member": "Sc on a site of Al", "HSE06": 10.9, "DD-r²SCAN": 10.8, "r²SCAN": 10.7}, {"member": "Ti on a site of Al", "HSE06": 5.9, "DD-r²SCAN": 5.9, "r²SCAN": 5.6}, {"member": "Zn on a site of Al", "HSE06": 0.9, "DD-r²SCAN": 0.3, "r²SCAN": -0.2}, {"member": "a vacancy of Al", "HSE06": -5.0, "DD-r²SCAN": -4.5, "r²SCAN": -5.0}, {"member": "vanadium on a site of Al", "HSE06": 2.5, "DD-r²SCAN": 2.6, "r²SCAN": 2.1}], "agreement": {"margin": 0.7, "all methods": {"on_each_member's_sign": {"agree": 10, "disagree": 0, "too_close_to_tell": 3}, "on_each_pair's_order": {"agree": 71, "disagree": 0, "too_close_to_tell": 7}}, "DD-r²SCAN against HSE06": {"on_each_member's_sign": {"agree": 11, "disagree": 0, "too_close_to_tell": 2}, "on_each_pair's_order": {"agree": 75, "disagree": 0, "too_close_to_tell": 3}, "mean_difference": -0.154, "mean_absolute_difference_as_percent_of_the_mean_size": 6.3, "mean_absolute_difference_in_changes_between_members_as_percent_of_their_mean_size": 6.7}, "r²SCAN against HSE06": {"on_each_member's_sign": {"agree": 10, "disagree": 0, "too_close_to_tell": 3}, "on_each_pair's_order": {"agree": 71, "disagree": 0, "too_close_to_tell": 7}, "mean_difference": -0.8, "mean_absolute_difference_as_percent_of_the_mean_size": 20.7, "mean_absolute_difference_in_changes_between_members_as_percent_of_their_mean_size": 18.1}}}]}